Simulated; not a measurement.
{"formula": "Sc3IrO", "space_group": "R-3c", "property": "orbital make-up of the electronic states", "method": {"name": "r²SCAN, with Löwdin's projections of the states", "program": "our DFT code", "known_error": "In our tests on 61 crystals, our DFT code and VASP agreed within 0.05 eV on a centre and 1 point on a share nine times in ten, but another choice of orbitals often changes a share by 10 to 60% of itself, and typically moves a centre by 0.1 eV, or by 0.3 for an early metal's d and 0.7 for a metal's p."}, "notes": ["Our DFT code projects the states on free atoms' orbitals, made orthogonal by Löwdin's method, and our own script averages over energy, so counts and shares are approximate.", "A shell's centre is the mean energy of the middle 80% of its filled states, over all its element's atoms, and its marks are the means around their 10% and 90% points. Its count includes its share of the bonds, so a formally empty shell has one too.", "What a shell has below the lowest energy that is counted, as in the 2s bands of N, O and F, is left out, so its count can be short.", "Energies are from the Fermi level, and states are counted down to −12 eV. A shell may have gaps between its marks, so its centre is a mean and needn't be a level. Weight in a distant band can pull a mark far out, and the centre too.", "Densities of states are of both spins, and are converged to about 5%, except beside narrow peaks and in dips. Those at the Fermi level are averaged over about 0.1 eV, so beside a steep edge they take in its tail.", "The rest of the states lies in shells that aren't named, such as most elements' outer s, or in no orbital, as between the atoms. Most metals' empty p shells aren't projected on, so their neighbours' counts and shares take in part of that weight.", "The d shell of Sc is wide enough to take in part of the neighbours' states, so its weight in the filled states and at the Fermi level can be too high.", "These states are calculated without spin–orbit coupling, which would split Ir 5d.", "The remaining notes are on the crystal's structure and ground state.", "r²SCAN can give a metal moments that are too large, or that the real one lacks, and can choose the wrong order."], "structure": {"cell": {"a": 6.12, "c": 14.881}, "sites": [["Sc", "18e", 0.4217, 0, 0.25], ["Ir", "6a", 0, 0, 0.25], ["O", "6b", 0, 0, 0]], "relaxed_in": "r²SCAN", "starting_structure": "a guess, made by putting other elements into another crystal's structure, and relaxing or resizing it with learned potentials"}, "values": {"filled_shells": {"Sc 3d": {"electrons_per_atom": 1.8, "centre_eV": -2.26, "lower_mark_eV": -6.2, "upper_mark_eV": -0.2}, "Ir 5d": {"electrons_per_atom": 8.1, "centre_eV": -2.63, "lower_mark_eV": -3.2, "upper_mark_eV": -1.8}, "O 2p": {"electrons_per_atom": 5.0, "centre_eV": -6.69, "lower_mark_eV": -7.3, "upper_mark_eV": -5.8}}, "states_at_the_fermi_level_per_eV_per_atom": 0.9, "mean_states_per_eV_per_atom_in_ranges_from_the_fermi_level": {"−1.5 to 0 eV": 0.5, "−0.3 to 0 eV": 0.88, "0 to 0.3 eV": 0.79, "0 to 1.5 eV": 0.57}, "shares_at_the_fermi_level_percent": {"Sc 3d": 71, "Ir 5d": 9, "O 2p": 1, "the rest": 19}, "states_at_the_fermi_level_per_eV_per_atom_of_its_element": {"Sc 3d": 1.07, "Ir 5d": 0.39, "O 2p": 0.026}}, "ground_state": {"method": "r²SCAN", "program": "our DFT code", "energy_above_hull_meV_per_atom": 18, "magnetic_order": "ferromagnetic", "kind_of_order_is_decided_in_this_method": false}, "notes_on_the_results": {"notes": ["Within 1.5 eV of the Fermi level the density of states, per eV and atom and averaged over about 0.1 eV, is highest (1.00) at the upper end of that range. Within 1.5 eV of the Fermi level it is lowest (0.18) at the lower end of that range.", "The remaining notes are on the crystal's structure and ground state.", "The crystal's relaxation began in space group C2/c with 10 atoms in the primitive cell, and ended within 0.03 Å of the higher symmetry of space group R-3c."]}, "run_times": {"this_property": ["Our DFT code, r²SCAN single point with density of states, 2 runs (10 atoms, 13×13×13 k-mesh for the density of states, spin-polarised): 67 s (7×7×7 k-mesh) and 2.2 min (11×11×11 k-mesh) on 16 vCPUs (AMD EPYC)."]}}